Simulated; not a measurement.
{"series": "The 180° wall on (010), with the tetragonal pattern kept and the polar layers shifted by half a cell, moving so that each oxygen stays within its own tetrahedron of cations, in bulk HfO₂ that is strained across its polar axis", "what_changes": "the biaxial strain", "about": "These values are gathered from the members' own records, and the series may have further members that aren't given here. A pair of members is compared in the methods that have both. The methods disagree on it if two put it in opposite orders, each by more than any stated margin, and it's otherwise too close to tell if one is within that margin. Signs are counted likewise. A percentage is null where the mean size is within the margin. Agreement between methods doesn't show that they're right.", "quantities": [{"quantity": "the wall's energy, in mJ/m²", "methods_and_checks": ["Plane-wave PAW DFT at 0 K in the DFT code. r²SCAN+rVV10, r²SCAN and PBEsol each have their own structures, and the LDA and HSE06 are single points on the first's, scaled to their own lattices. No directly measured wall energy was found to check these against."], "members": [{"member": "−3%", "r²SCAN+rVV10": 480.9, "r²SCAN": 464.0, "PBEsol": 437.3, "LDA": 445.0, "HSE06": 429.3}, {"member": "−2%", "r²SCAN+rVV10": 455.7, "r²SCAN": 436.6, "PBEsol": 416.3, "LDA": 430.0, "HSE06": 406.1}, {"member": "−1%", "r²SCAN+rVV10": 431.4, "r²SCAN": 409.1, "PBEsol": 396.2, "LDA": 417.7, "HSE06": 382.9}, {"member": "0%", "r²SCAN+rVV10": 404.0, "r²SCAN": 377.2, "PBEsol": 373.7, "LDA": 404.4, "HSE06": 355.0}, {"member": "+1%", "r²SCAN+rVV10": 368.9, "r²SCAN": 329.3, "PBEsol": 344.2, "LDA": 386.6, "HSE06": 317.6}, {"member": "+2%", "r²SCAN+rVV10": 298.3, "r²SCAN": 233.7, "PBEsol": 276.2, "LDA": 363.5, "HSE06": 198.3}], "agreement": {"margin": 2.0, "all methods": {"on_each_member's_sign": {"agree": 6, "disagree": 0}, "on_each_pair's_order": {"agree": 15, "disagree": 0}}, "r²SCAN against r²SCAN+rVV10": {"on_each_member's_sign": {"agree": 6, "disagree": 0}, "on_each_pair's_order": {"agree": 15, "disagree": 0}, "mean_difference": -31.5, "mean_absolute_difference_as_percent_of_the_mean_size": 7.8, "mean_absolute_difference_in_changes_between_members_as_percent_of_their_mean_size": 25.4}, "PBEsol against r²SCAN+rVV10": {"on_each_member's_sign": {"agree": 6, "disagree": 0}, "on_each_pair's_order": {"agree": 15, "disagree": 0}, "mean_difference": -32.5, "mean_absolute_difference_as_percent_of_the_mean_size": 8.0, "mean_absolute_difference_in_changes_between_members_as_percent_of_their_mean_size": 13.0}, "LDA against r²SCAN+rVV10": {"on_each_member's_sign": {"agree": 6, "disagree": 0}, "on_each_pair's_order": {"agree": 15, "disagree": 0}, "mean_difference": 1.33, "mean_absolute_difference_as_percent_of_the_mean_size": 6.5, "mean_absolute_difference_in_changes_between_members_as_percent_of_their_mean_size": 54.1}, "HSE06 against r²SCAN+rVV10": {"on_each_member's_sign": {"agree": 6, "disagree": 0}, "on_each_pair's_order": {"agree": 15, "disagree": 0}, "mean_difference": -58.3, "mean_absolute_difference_as_percent_of_the_mean_size": 14.3, "mean_absolute_difference_in_changes_between_members_as_percent_of_their_mean_size": 22.2}}}, {"quantity": "the barrier to one step of the whole wall, in mJ/m²", "methods_and_checks": ["Plane-wave PAW DFT at 0 K in the DFT code. r²SCAN+rVV10, r²SCAN and PBEsol each have their own structures, and the LDA and HSE06 are single points on the first's, scaled to their own lattices. These barriers are for a periodic cell, and none has been checked against a measurement. In AlN eight defects' effects on one changed by 100% of their mean size, on average, in a cell of twice the area."], "members": [{"member": "−3%", "r²SCAN+rVV10": 115.9, "r²SCAN": 108.0, "PBEsol": 103.9, "LDA": 86.2, "HSE06": 104.0}, {"member": "−2%", "r²SCAN+rVV10": 130.6, "r²SCAN": 125.1, "PBEsol": 119.8, "LDA": 108.8, "HSE06": 118.0}, {"member": "−1%", "r²SCAN+rVV10": 129.9, "r²SCAN": 97.5, "PBEsol": 126.3, "LDA": 170.9, "HSE06": 92.5}, {"member": "0%", "r²SCAN+rVV10": 82.0, "r²SCAN": 50.0, "PBEsol": 78.8, "LDA": 130.1, "HSE06": 33.6}, {"member": "+1%", "r²SCAN+rVV10": 35.4, "r²SCAN": 20.1, "PBEsol": 34.3, "LDA": 67.8}, {"member": "+2%", "r²SCAN+rVV10": 26.6, "r²SCAN": 42.5, "PBEsol": 30.7, "LDA": 16.4, "HSE06": 48.5}]}]}